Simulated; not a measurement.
{"formula": "KSc(SeO3)2", "space_group": "P6_3mc", "property": "effective masses", "method": {"name": "r²SCAN without spin–orbit coupling or phonons, as the bare bands' conductivity masses, averaged over each edge's carriers at 300 K", "program": "The DFT code and BoltzTraP2 26.3.1", "known_error": "In our tests against HSE06 with spin–orbit coupling, r²SCAN's mean masses were 8% off for the electrons of 12 semiconductors and 13% off for the holes of nine, which were mostly too light."}, "notes": ["A carrier's mass is the harmonic mean over directions.", "The distance to the next band is the least at one k-point, among the states within 0.1 eV of the edge.", "The remaining notes are on the crystal's structure and ground state.", "The gap in r²SCAN is typically 20 to 30% too narrow, by our tests."], "structure": {"cell": {"a": 5.602, "c": 11.695}, "sites": [["K", "2b", "1/3", "2/3", 0], ["Sc", "2b", "1/3", "2/3", 0.3113], ["Se", "2a", 0, 0, 0.349], ["Se", "2b", "1/3", "2/3", 0.6467], ["O", "6c", 0.1561, 0.8439, 0.4167], ["O", "6c", 0.4908, 0.5092, 0.7095]], "relaxed_in": "r²SCAN", "starting_structure": "a guess, made by putting other elements into another crystal's structure, and relaxing or resizing it with learned potentials"}, "values": {"electron_mass_mₑ": 1.9, "electron_masses_by_direction_mₑ": {"in the ab plane": 1.3, "along c": 18}, "electron_density_of_states_mass_mₑ": 3.2, "effective_density_of_conduction_states_at_300_K_per_cm3": 1.4e+20, "conduction_bottom_at": "Γ", "distance_to_the_next_conduction_band_eV": 0.0, "hole_mass_mₑ": 2.9, "hole_masses_by_direction_mₑ": {"in the ab plane": 4.2, "along c": 1.8}, "hole_density_of_states_mass_mₑ": 4.1, "effective_density_of_valence_states_at_300_K_per_cm3": 2.1e+20, "valence_top_at": "Γ", "distance_to_the_next_valence_band_eV": 0.12}, "ground_state": {"method": "r²SCAN", "program": "dft", "energy_above_hull_meV_per_atom": 0, "magnetic_order": "none"}, "run_times": {"this_property": ["r²SCAN single point with band energies, 2 runs (20 atoms, 32 k-points): 24 s (bands at 30 k-points) and 39 s (bands at 29 k-points) on 4 vCPUs (Intel Xeon).", "r²SCAN single point with band energies, 4 runs (20 atoms, 32 k-points): from 22 s (bands at 82 k-points) to 69 s (bands at 320 k-points) on 16 vCPUs (Intel Xeon), summing to 3.3 min.", "BoltzTraP2, band interpolation and Boltzmann transport (20 atoms, 10 bands, 240 irreducible k-points): 13 s on 4 vCPUs (AMD EPYC).", "Together these used 57 vCPU-minutes."]}}